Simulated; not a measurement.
{"formula": "Y3Nb3Ru10B4", "space_group": "Amm2", "property": "orbital make-up of the electronic states", "method": {"name": "r²SCAN, with Löwdin's projections of the states", "program": "our DFT code", "known_error": "In our tests on 61 crystals, our DFT code and VASP agreed within 0.05 eV on a centre and 1 point on a share nine times in ten, but another choice of orbitals often changes a share by 10 to 60% of itself, and typically moves a centre by 0.1 eV, or by 0.3 for an early metal's d and 0.7 for a metal's p."}, "notes": ["Our DFT code projects the states on free atoms' orbitals, made orthogonal by Löwdin's method, and our own script averages over energy, so counts and shares are approximate.", "A shell's centre is the mean energy of the middle 80% of its filled states, over all its element's atoms, and its marks are the means around their 10% and 90% points. Its count includes its share of the bonds, so a formally empty shell has one too.", "Energies are from the Fermi level, and states are counted down to −12 eV, or −17 for Y 4d, Nb 4d and B 2p. A shell may have gaps between its marks, so its centre is a mean and needn't be a level. Weight in a distant band can pull a mark far out, and the centre too.", "Densities of states are of both spins, and are converged to about 5%, except beside narrow peaks and in dips. Those at the Fermi level are averaged over about 0.1 eV, so beside a steep edge they take in its tail.", "The rest of the states lies in shells that aren't named, such as most elements' outer s, or in no orbital, as between the atoms. Most metals' empty p shells aren't projected on, so their neighbours' counts and shares take in part of that weight.", "The d shell of Y is wide enough to take in part of the neighbours' states, so its weight in the filled states and at the Fermi level can be too high."], "values": {"filled_shells": {"Y 4d": {"electrons_per_atom": 2.1, "centre_eV": -2.44, "lower_mark_eV": -5.5, "upper_mark_eV": -0.6}, "Nb 4d": {"electrons_per_atom": 3.9, "centre_eV": -2.74, "lower_mark_eV": -4.7, "upper_mark_eV": -0.9}, "Ru 4d": {"electrons_per_atom": 7.3, "centre_eV": -2.48, "lower_mark_eV": -4.8, "upper_mark_eV": -0.7}, "B 2p": {"electrons_per_atom": 2.4, "centre_eV": -3.81, "lower_mark_eV": -5.5, "upper_mark_eV": -1.1}}, "states_at_the_fermi_level_per_eV_per_atom": 0.52, "mean_states_per_eV_per_atom_in_ranges_from_the_fermi_level": {"−1.5 to 0 eV": 1.01, "−0.3 to 0 eV": 0.63, "0 to 0.3 eV": 0.39, "0 to 1.5 eV": 0.38}, "shares_at_the_fermi_level_percent": {"Ru 4d": 52, "Nb 4d": 13, "Y 4d": 10, "B 2p": 9, "the rest": 16}, "states_at_the_fermi_level_per_eV_per_atom_of_its_element": {"Y 4d": 0.34, "Nb 4d": 0.46, "Ru 4d": 0.54, "B 2p": 0.23}}, "structure": {"cell": {"a": 3.097, "b": 13.556, "c": 13.489}, "sites": [["Y", "2a", 0, 0, 0], ["Y", "4d", 0, 0.1754, 0.3263], ["Nb", "2a", 0, 0, 0.6506], ["Nb", "4d", 0, 0.2481, 0.0752], ["Ru", "2b", 0.5, 0, 0.3301], ["Ru", "2b", 0.5, 0, 0.8153], ["Ru", "4e", 0.5, 0.101, 0.5122], ["Ru", "4e", 0.5, 0.1058, 0.1506], ["Ru", "4e", 0.5, 0.1698, 0.7143], ["Ru", "4e", 0.5, 0.1743, 0.9294], ["B", "2a", 0, 0, 0.2073], ["B", "2a", 0, 0, 0.4495], ["B", "4d", 0, 0.1209, 0.8228]], "relaxed_in": "r²SCAN", "starting_structure": "a guess, made by putting other elements into another crystal's structure, and relaxing or resizing it with learned potentials"}, "ground_state": {"method": "r²SCAN", "program": "our DFT code", "energy_above_hull_meV_per_atom": 0, "magnetic_order": "none"}, "notes_on_the_results": {"notes": ["Within 1.5 eV of the Fermi level the density of states, per eV and atom and averaged over about 0.1 eV, is highest (1.31) at −1.10 eV. Within 1.5 eV of the Fermi level it is lowest (0.18) at +0.55 eV."]}, "run_times": {"this_property": ["Our DFT code, r²SCAN single point with density of states (20 atoms, 176 k-points, 1,029-point k-mesh for the density of states): 1.7 min on 16 vCPUs (AMD EPYC)."]}}